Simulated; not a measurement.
{"property": "binding of a point defect to a dislocation", "host": "Ag", "host_structure": "fcc", "dislocation": "1/2⟨110⟩ edge dislocation", "burgers_vector": "1/2⟨110⟩, 2.87 Å long", "line": "⟨112⟩", "glide_plane": "{111}", "defect": "Sb in place of Ag", "series": ["Substitutes for Ag, and its vacancy, at the 1/2⟨110⟩ edge dislocation in Ag, by defect", "Sb in place of Ag at the dislocations of Ag, by dislocation", "Substitutional Sb at the 1/2⟨110⟩ edge dislocation in fcc elements, by host"], "definition": "The defect's energy in the perfect crystal less that at its best place found at the core, each over the same cell without it, so that a positive value means attraction. The defect is defined by the atoms added and removed, and may take any shape.", "cell": "A periodic cell of 744 atoms, 9.9 Å long along the line, has two straight dislocations of opposite sign. Each lies 25 Å from the nearest other, and the cell was strained to cancel its mean normal stresses across the line, which leaves shear stresses of up to 0.5 GPa. Like dislocations repeat every 45 Å on a glide plane, which makes a split or spread core narrower than a lone one. One dislocation takes the defect.", "method": "Plane-wave PAW DFT in our DFT code, at 0 K, with no vibrations or spin–orbit coupling. Every run has a cutoff of 330 eV (the middle of its fade, and below the program's default for many elements), with our DFT code's larger frozen core for Ag, and Gaussian smearing of 0.25 eV. PBEsol relaxed the structures, at its own lattice. The values in r²SCAN and RPBE are single points on those, scaled to each one's own volume. Each supercell's energy follows our DFT code's search for lower electronic states, magnetic ones included. The reference is a perfect supercell of 288 atoms with the same length along the line. Forces are under 0.02 eV/Å, with the atoms over 11 Å across the line from the defect held, on a 1×1×2 k-mesh that is shifted by a quarter step. Half-shifted meshes of 2×2×6 and 3×3×6 in the two cells, run from the same moments with no new search, change PBEsol's binding by +0.01 eV, which is added to each method's value. They also decide between places within 0.08 eV.", "search": "At the core the learned potential PET-MAD made 39 relaxations, from unlike sites and from random leaps. DFT relaxed 5 structures: the lowest of those and some sites picked for their strain or bonding. The perfect crystal was searched likewise, with 1 in DFT.", "known_errors": "This kind of calculation narrowly missed its check against measurements. r²SCAN gave 9 of 13 bindings within a factor of 1.5 (median error 18%), while H in Al, N in Fe, O in Ta and Ag in Al were 36 to 70% too weak. Differences between like cases had 13 of 16 signs right, but a median error of 53%, where 50% was allowed. That covers only the hosts Al, Fe, Ni, Cu, Ag, Ta and W. In a test with embedded-atom potentials, this cell bound a vacancy 16% more strongly in Al and 26% more strongly in Cu than a cell over twice as wide. In 5 DFT repeats, a line at least half as long again changed the binding by 0.015 eV (3%) on average. In 11 random cases, a search twice as wide and from another seed changed none by over 0.03 eV (3%). On nine bindings in Al, Cu, Mo and W, eight of them in smaller cells, r²SCAN in VASP differed by 0.012 eV (2%) on average, and by at most 0.035 eV (9%). On 27 in Al, Nb and Ta it differed by 0.029 eV (4%) on average, and most for Fe, whose moments differed too: by 0.12 eV (14%) in Ta, and by 0.23 eV in Nb, where our DFT code found no binding. In 58 tests of r²SCAN, PBEsol and RPBE on small cells, these settings gave forces within 0.5% of those at 600 eV with the default cores.", "binding_energy_eV": {"PBEsol": 0.21, "r²SCAN": 0.23, "RPBE": 0.17}, "agreement": "All find attraction. They span 0.06 eV, or 30% of their mean size.", "by_place": {"about": "PBEsol's binding at each unlike place that it relaxed, on the relaxations' mesh, plus the finer meshes' change of the best place's binding. So the other rows can be 0.1 eV off.", "columns": ["x from the core's middle (Å)", "y", "the clean site's volume (% over the crystal's)", "nearest atoms", "binding (eV)"], "rows": [[-4.5, 1.5, 5.6, "13 Ag at 2.84–3.53 Å", 0.21], [-6.0, 1.6, 5.7, "13 Ag at 2.84–3.40 Å", 0.2], [-5.4, -0.8, -2.0, "11 Ag at 2.78–3.00 Å", -0.02], [18.1, -0.4, 0.0, "12 Ag at 2.90–2.93 Å", -0.02, "between the dislocations"], [-5.5, -3.2, -2.1, "12 Ag at 2.82–2.99 Å", -0.13]]}, "structures_in_PBEsol": {"about": "Of the main states. Atoms are given in Å from the guest, with z along the line, and at the core y normal to {111}. The crystal's nearest neighbours are 2.87 Å apart. A Löwdin charge depends on its basis, and suits only a comparison of the two places.", "clean_core": {"atoms_unlike_the_crystal's_by_common_neighbour_analysis_in_4.96_ang_of_line": {"hcp": 12, "other": 9}}, "at_the_core": {"ang_from_the_core's_middle": 4.8, "side": "away from the extra half-plane (stretched)", "clean_site's_Voronoi_volume_percent_over_the_crystal's": 5.6, "nearest_atoms": "13 Ag at 2.84–3.53 Å", "ang_off_its_site": 0.03, "host_atoms_that_moved_over_0.3_bonds": 0, "Lowdin_charge_e": -0.72, "moment_added_to_the_cell_muB": 0.0, "atoms": ["Sb 0.00 0.00 0.00", "Ag 0.45 -2.45 -1.37", "Ag 1.59 2.27 0.70", "Ag -1.56 2.33 0.64", "Ag -0.93 -2.45 1.21", "Ag -1.62 0.01 2.43", "Ag 1.56 -0.03 -2.50", "Ag 0.00 2.28 -1.86", "Ag 1.60 -0.03 2.56", "Ag -1.64 0.01 -2.61", "Ag 3.12 -0.04 0.05", "Ag -3.19 0.06 -0.15", "Ag 1.83 -2.43 1.07", "Ag -2.29 -2.39 -1.22", "Ag 0.01 2.26 3.15", "Ag 3.06 2.25 -1.79", "Ag 3.19 -2.39 -1.47", "Ag -3.03 2.37 -1.88"]}, "in_the_perfect_crystal": {"nearest_atoms": "12 Ag at 2.91–2.92 Å", "ang_off_its_site": 0.0, "host_atoms_that_moved_over_0.3_bonds": 0, "Lowdin_charge_e": -0.72, "moment_added_to_the_cell_muB": 0.0, "atoms": ["Sb 0.00 0.00 0.00", "Ag -1.46 0.00 -2.52", "Ag 1.46 0.00 2.52", "Ag 1.46 2.38 0.83", "Ag -1.46 -2.38 -0.83", "Ag 1.46 0.00 -2.52", "Ag -1.46 0.00 2.52", "Ag -1.46 2.38 0.83", "Ag 1.46 -2.38 -0.83", "Ag -2.92 0.00 0.00", "Ag 0.00 2.38 -1.69", "Ag 2.92 0.00 0.00", "Ag 0.00 -2.38 1.69", "Ag 0.00 2.35 3.31", "Ag 0.00 -2.35 -3.31", "Ag -2.88 2.35 -1.66", "Ag 2.88 -2.35 1.66", "Ag -2.88 -2.35 1.67", "Ag 2.89 2.35 -1.67"]}}, "run_times": ["PBEsol relaxation of the host alone in the dipole's cell, with a search for lower electronic states, in our DFT code (744 atoms): 207 s on one H200.", "a search of a defect's sites and shapes, with the learned potential PET-MAD, 2 runs (288 to 744 atoms): 97 to 162 s each on 16 vCPUs (AMD EPYC).", "PBEsol relaxation of the defect in the dipole's cell, with a search for lower electronic states, in our DFT code, 5 runs (744 atoms): 207 to 217 s each on one H100.", "PBEsol single point of the host alone in the dipole's cell, on a finer mesh, in our DFT code (744 atoms): 96 s on one H200.", "PBEsol single point of the defect in the dipole's cell, on a finer mesh, in our DFT code, 2 runs (744 atoms): 229 to 236 s each on one H100.", "r²SCAN single point of the defect in the dipole's cell, with a search for lower electronic states, in our DFT code (744 atoms): 318 s on one H100.", "r²SCAN single point of the host alone in the dipole's cell, with a search for lower electronic states, in our DFT code (744 atoms): 300 s on one H100.", "RPBE single point of the defect in the dipole's cell, with a search for lower electronic states, in our DFT code (744 atoms): 197 s on one H100.", "RPBE single point of the host alone in the dipole's cell, with a search for lower electronic states, in our DFT code (744 atoms): 197 s on one H200.", "PBEsol relaxation of the host alone in the perfect supercell, with a search for lower electronic states, in our DFT code (288 atoms): 394 s on 32 vCPUs (AMD EPYC).", "PBEsol relaxation of the defect in the perfect supercell, with a search for lower electronic states, in our DFT code (288 atoms): 30 s on one H100.", "PBEsol single point of the host alone in the perfect supercell, on a finer mesh, in our DFT code (288 atoms): 27 s on one H200.", "PBEsol single point of the defect in the perfect supercell, on a finer mesh, in our DFT code (288 atoms): 28 s on one H100.", "r²SCAN single point of the defect in the perfect supercell, with a search for lower electronic states, in our DFT code (288 atoms): 42 s on one H100.", "r²SCAN single point of the host alone in the perfect supercell, with a search for lower electronic states, in our DFT code (288 atoms): 821 s on 32 vCPUs (AMD EPYC).", "RPBE single point of the defect in the perfect supercell, with a search for lower electronic states, in our DFT code (288 atoms): 27 s on one H100.", "RPBE single point of the host alone in the perfect supercell, with a search for lower electronic states, in our DFT code (288 atoms): 510 s on 32 vCPUs (AMD EPYC)."]}